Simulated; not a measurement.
{"title": "Ordered monolayers of R–SH (R = pentafluorophenyl) on bare NiAl(110)", "method": "Plane-wave PAW DFT in VASP 6.6.1, at 0 K with no vibrations. rev-vdW-DF2 relaxed the structures, and r²SCAN+rVV10, optB88-vdW and BEEF-vdW are single points on those. The three vdW-DFs use VASP's recommended PAW datasets at 500 eV, and r²SCAN+rVV10 harder ones at 600 eV. The single points have real-space projectors, a dipole correction and on a metal a finer mesh of k-points than the relaxations. Smearing is Gaussian, of 0.15 eV on a metal and otherwise 0.03, and energies are extrapolated to none. At each density, rigid molecules with extended chains were packed from random starts, the learned potential PET-MAD-S with D3 relaxed and varied the best of those, and DFT relaxed the lowest few. The free molecule is the lowest of up to four conformers, with its chain extended. Further searches started with a ring lying flat on the face, and at each density also with an upright molecule beside it. That one had to stay bound to the face.", "known_errors": "This kind of calculation missed our marks against measured monolayers, each of which was compared at its measured density, or else at the one with the lowest energy per molecule. For 33 layers the change of work function was off by 0.5 to 0.6 eV (69 to 87%, by the functional), mostly too negative, which is about as poor as guessing one value. Only 8 of those were measured from a clean face, and there rev-vdW-DF2 was off by 0.4 eV (56%). The tilts of 22 were off by 23° (109%), mostly too large. The thicknesses of 13 were off by 18%, and the densities of 18 by 19%, both mostly too small. The energies are unchecked. A second, harder search of 55 random layers found a packing over 0.1 eV lower for 3 of them, by up to 0.3 eV (16%). It moved their changes of work function, which depend strongly on the packing, by about 0.14 eV (12%) on average, and by up to 1.6 eV. Finer k-points moved 16 layers' energies by at most 0.02 eV (0.3% on average). The layer is a perfect crystal with at most three molecules in its cell, on a flat face. So small a cell can space the heads unevenly, which overstates a layer's crowding. A real layer has disordered chains, domains and pinholes, and may rebuild the face, as thiolates do on Cu, Ag and Au by binding adatoms. The search started from the stated form of the head, with acidic protons free to move, so another form may be lower. No barrier to forming the layer, or to its falling apart, was calculated. The energies leave out the entropy that a gas loses on binding, and any solvent, so they don't by themselves say which density forms. ", "face": {"name": "bare NiAl(110)", "made": "The slab was cut from the bulk crystal, with 4 atomic layers. The lowest 2 are held at the bulk's places. It keeps the lattice constants of r²SCAN+rVV10, and was relaxed again in each layer's own cell."}, "molecule": {"formula": "C₆HF₅S", "smiles": "Sc1c(F)c(F)c(F)c(F)c1F", "R": "pentafluorophenyl"}, "equation": "R–SH → RS* + ½ H₂", "notation": "* marks what is on the face, and a negative energy is downhill from the clean face and the gas. A tilt is from the face's normal, and the thickness runs from the clean face's highest atom to each molecule's highest, both other than H, and is averaged over the cell's molecules. The change of work function is that of the vacuum level over the face, against that under the slab.", "layers": [{"molecules_per_nm²": 4.33, "area_per_molecule_Å²": 23.1, "molecules_in_the_cell": 2, "k_points": "7×5", "energy_of_the_equation_per_molecule_eV": {"rev-vdW-DF2": -1.25, "r²SCAN+rVV10": -1.52, "optB88-vdW": -1.38, "BEEF-vdW": -0.91}, "energy_per_area_in_rev-vdW-DF2_eV_per_nm²": -5.4, "change_of_work_function_eV": {"rev-vdW-DF2": 0.1, "r²SCAN+rVV10": -0.12, "optB88-vdW": 0.16, "BEEF-vdW": 0.24}, "work_function_of_the_clean_slab_eV": {"rev-vdW-DF2": 4.92, "r²SCAN+rVV10": 4.86, "optB88-vdW": 4.88, "BEEF-vdW": 4.89}, "tilt_of_each_tail_degrees": [4, 3], "thickness_Å": 7.4, "each_molecule's_bonds_to_the_face_Å": ["S–Ni 2.24, S–Ni 2.25, S–Al 2.49, S–Al 2.61", "S–Ni 2.24, S–Ni 2.25, S–Al 2.54, S–Al 2.56"], "packings_relaxed_with_the_potential": 76, "DFT's_other_packings_above_it_eV_per_molecule": [0.01, 0.04]}, {"molecules_per_nm²": 3.46, "area_per_molecule_Å²": 28.9, "molecules_in_the_cell": 2, "k_points": "4×8", "energy_of_the_equation_per_molecule_eV": {"rev-vdW-DF2": -1.36, "r²SCAN+rVV10": -1.57, "optB88-vdW": -1.51, "BEEF-vdW": -1.04}, "energy_per_area_in_rev-vdW-DF2_eV_per_nm²": -4.7, "change_of_work_function_eV": {"rev-vdW-DF2": 0.26, "r²SCAN+rVV10": 0.11, "optB88-vdW": 0.33, "BEEF-vdW": 0.38}, "work_function_of_the_clean_slab_eV": {"rev-vdW-DF2": 4.91, "r²SCAN+rVV10": 4.88, "optB88-vdW": 4.89, "BEEF-vdW": 4.91}, "tilt_of_each_tail_degrees": [42, 35], "thickness_Å": 6.3, "each_molecule's_bonds_to_the_face_Å": ["S–Ni 2.29, S–Al 2.40", "S–Ni 2.26, S–Ni 2.32, S–Al 2.48"], "packings_relaxed_with_the_potential": 61, "DFT's_other_packings_above_it_eV_per_molecule": [0.04, 0.08]}, {"molecules_per_nm²": 2.89, "area_per_molecule_Å²": 34.6, "molecules_in_the_cell": 1, "k_points": "6×8", "energy_of_the_equation_per_molecule_eV": {"rev-vdW-DF2": -1.38, "r²SCAN+rVV10": -1.56, "optB88-vdW": -1.47, "BEEF-vdW": -1.03}, "energy_per_area_in_rev-vdW-DF2_eV_per_nm²": -4.0, "change_of_work_function_eV": {"rev-vdW-DF2": 0.07, "r²SCAN+rVV10": -0.08, "optB88-vdW": 0.11, "BEEF-vdW": 0.18}, "work_function_of_the_clean_slab_eV": {"rev-vdW-DF2": 4.91, "r²SCAN+rVV10": 4.87, "optB88-vdW": 4.9, "BEEF-vdW": 4.91}, "tilt_of_each_tail_degrees": [42], "thickness_Å": 5.9, "each_molecule's_bonds_to_the_face_Å": ["S–Ni 2.28, S–Ni 2.29, S–Al 2.58"], "packings_relaxed_with_the_potential": 50, "DFT's_other_packings_above_it_eV_per_molecule": [0.07, 0.26]}], "between_the_densities": {"molecules_per_nm²_with_the_lowest_energy_per_molecule": {"rev-vdW-DF2": 2.89, "r²SCAN+rVV10": 3.46, "optB88-vdW": 3.46, "BEEF-vdW": 3.46}, "one_density_is_within_0.05_eV_of_the_lowest_in_every_method": true, "energy_of_each_added_molecule_eV": {"from 2.89 to 3.46 per nm²": {"rev-vdW-DF2": -1.3, "r²SCAN+rVV10": -1.6, "optB88-vdW": -1.7, "BEEF-vdW": -1.1}, "from 3.46 to 4.33 per nm²": {"rev-vdW-DF2": -0.8, "r²SCAN+rVV10": -1.3, "optB88-vdW": -0.9, "BEEF-vdW": -0.4}}, "note": "An added molecule's energy is a small difference between two layers, which magnifies their errors several times."}, "structure_of_one_layer": {"molecules_per_nm²": 3.46, "cell_Å": [[-8.572, 8.082, 0.0], [-2.857, -4.041, 0.0], [0.0, 0.0, 30.0]], "atoms_Å": ["Ni -2.86 2.02 1.00 held", "Al -4.29 4.04 1.00 held", "Ni -5.71 4.04 3.02 held", "Al -7.14 2.02 3.02 held", "Ni -8.56 1.98 5.05", "Al -7.17 4.00 5.07", "Ni -8.58 4.00 7.14", "Al -7.15 6.03 7.09", "Ni -8.57 6.06 1.00 held", "Al -1.43 0.00 1.00 held", "Ni -2.86 0.00 3.02 held", "Al -4.29 -2.02 3.02 held", "Ni -2.83 1.97 5.07", "Al -4.29 -0.04 5.07", "Ni -5.74 -0.06 7.08", "Al -4.30 2.01 7.07", "Ni -2.86 -2.02 1.00 held", "Al -4.29 0.00 1.00 held", "Ni -5.71 0.00 3.02 held", "Al -4.29 2.02 3.02 held", "Ni -5.75 1.98 5.08", "Al -4.27 3.99 5.03", "Ni -5.69 4.01 6.94", "Al -7.14 1.92 7.24", "Ni -8.57 2.02 1.00 held", "Al -10.00 4.04 1.00 held", "Ni 0.00 0.00 3.02 held", "Al -1.43 -2.02 3.02 held", "Ni -2.86 -2.06 5.06", "Al -1.43 -0.06 5.06", "Ni -2.82 -0.08 7.08", "Al -4.26 -2.16 7.15", "Ni -5.71 2.02 1.00 held", "Al -7.14 4.04 1.00 held", "Ni -8.57 4.04 3.02 held", "Al -7.14 6.06 3.02 held", "Ni -8.58 6.02 5.04", "Al -9.99 4.00 5.07", "Ni 0.01 -0.08 6.99", "Al -1.42 -2.10 7.18", "S -7.50 3.42 9.07", "C -8.36 2.42 10.29", "C -9.67 2.66 10.71", "F -10.42 3.62 10.12", "C -10.25 1.93 11.75", "F -11.51 2.19 12.15", "C -9.52 0.93 12.39", "F -10.09 0.21 13.38", "C -8.21 0.69 12.01", "F -7.48 -0.25 12.65", "C -7.65 1.43 10.98", "F -6.36 1.19 10.64", "S -4.33 -0.33 8.82", "C -4.48 -1.55 10.15", "C -3.34 -1.98 10.83", "F -2.12 -1.62 10.37", "C -3.43 -2.76 11.98", "F -2.33 -3.15 12.65", "C -4.69 -3.14 12.46", "F -4.79 -3.91 13.56", "C -5.84 -2.72 11.79", "F -7.04 -3.10 12.27", "C -5.73 -1.93 10.65", "F -6.87 -1.50 10.05"]}, "run_times": ["rev-vdW-DF2 relaxation of a molecule in VASP, with the learned potential PET-MAD-S choosing the steps (13 atoms): 239 s on 32 vCPUs (AMD EPYC).", "single points of a molecule in VASP, in rev-vdW-DF2, optB88-vdW, BEEF-vdW (13 atoms): 351 s on 32 vCPUs (AMD EPYC).", "single points of a molecule in VASP, in r²SCAN+rVV10 (13 atoms): 213 s on 32 vCPUs (AMD EPYC).", "rev-vdW-DF2 relaxation of a molecule in VASP, with the learned potential PET-MAD-S choosing the steps (2 atoms): 160 s on 8 vCPUs (AMD EPYC).", "single points of a molecule in VASP, in rev-vdW-DF2, optB88-vdW, BEEF-vdW (2 atoms): 206 s on 8 vCPUs (AMD EPYC).", "single points of a molecule in VASP, in r²SCAN+rVV10 (2 atoms): 183 s on 8 vCPUs (AMD EPYC).", "search over packings with the learned potential PET-MAD-S and D3, 5 runs (56 to 72 atoms): 185 to 400 s each on 32 vCPUs (AMD EPYC, Intel Xeon).", "rev-vdW-DF2 relaxation in VASP, with the learned potential PET-MAD-S choosing the steps, 6 runs (56 to 64 atoms): 1,306 to 2,007 s each on 32 vCPUs (AMD EPYC, Intel Xeon).", "rev-vdW-DF2 relaxation in VASP, with the learned potential PET-MAD-S choosing the steps, 11 runs (24 to 40 atoms): 455 to 1,265 s each on 16 vCPUs (AMD EPYC, Intel Xeon).", "single points in VASP, in rev-vdW-DF2, optB88-vdW, BEEF-vdW, 4 runs (56 to 64 atoms): 1,743 to 2,954 s each on 32 vCPUs (AMD EPYC, Intel Xeon).", "single points in VASP, in rev-vdW-DF2, optB88-vdW, BEEF-vdW, 6 runs (24 to 40 atoms): 1,207 to 2,583 s each on 16 vCPUs (AMD EPYC, Intel Xeon).", "single points in VASP, in r²SCAN+rVV10, 6 runs (24 to 64 atoms): 2,941 to 9,475 s each on 32 vCPUs (AMD EPYC, Intel Xeon).", "single points in VASP, in rev-vdW-DF2, with spin, 2 runs (56 to 64 atoms): 474 to 517 s each on 32 vCPUs (Intel Xeon).", "search over packings with the learned potential PET-MAD-S and D3, 2 runs (36 atoms): 109 to 216 s each on 16 vCPUs (AMD EPYC).", "single points in VASP, in rev-vdW-DF2, with spin (36 atoms): 571 s on 16 vCPUs (AMD EPYC)."]}